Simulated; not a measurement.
{"film": "amorphous In–Ga–Zn oxide (In:Ga:Zn = 2:1:2)", "defect": "one added O", "series": "Added O atoms in amorphous In–Ga–Zn oxide (In:Ga:Zn = 2:1:2), from site to site", "method": "Plane-wave PAW DFT in our DFT code, at the one k-point (¼, ¼, ¼) and at the film's own fixed lattice. r²SCAN found the structures, with the middle of a smooth cutoff at 330 eV in the searches and then at 540 eV. HSE06, DD-PBE0 and HISS are single points at those structures, at 510 eV. DD-PBE0 has 1/ε∞ = 0.265 of exact exchange, by the film's calculated ε∞, and HISS is a double range-separated hybrid. An even number of electrons was relaxed without spin, and then tested for a lower magnetic state in r²SCAN, but in the hybrids only at a peroxide's saddles with a narrow gap. \"HSE06, relaxed\" is no single point, but has each structure converged again in HSE06. At each charge DFT relaxed starting structures about the site. Where a first round of those gave a form of the wanted sort, with an even number of electrons, a learned potential proposed more. The lowest form of that sort was taken, which needn't be the lowest in the cell. Where hops were searched, it then settled, step by step, into any lower minimum that it reaches with its charge kept, either over less than 0.2 eV or, if that minimum is no hop away, by a way no higher than its lowest hop. The film wasn't annealed about it. At −2 the added O is an oxide ion like the rest, and is taken to be the one that is left over when all O are matched to the perfect film's sites by the least movement. At 0 two O are bonded, as a peroxide. The first starts lay within about 3.5 Å of the chosen O, and were followed wherever they relaxed to. The charge −1, which has one hole within 4.2 Å of the added O, was searched from their forms. A single hole counts as trapped if two atoms have at least 0.45 of its spin in r²SCAN, by Hirshfeld's moments. r²SCAN tends to spread a hole, and to distort the film too little about it. It may find none where a hybrid would, and the hybrids' single points may bind one too weakly. That, or a missed form, would make the correlation energy U too low. So a hole was also relaxed in HSE06 directly, with the metals pushed back from one O near the defect, and the spin set there. It began from r²SCAN's lowest minimum, or from the form with no hole, and r²SCAN's starts may include its result. In \"HSE06, relaxed\", levels and comparisons between sites take the lower of the two forms, unless that hole went over 4.2 Å away. Where it's over 0.1 eV the lower, those comparisons leave out the other methods' values that involve this charge, as a film's means always do. They leave out those values in every method where HSE06's hole didn't stay at the defect, and r²SCAN's lies over 0.2 eV above one that spread or went elsewhere. A hop moves the defect by over 1.5 Å, or changes which anions are bonded to each other. It keeps its charge all the way, and in r²SCAN has a barrier back of at least 0.15 eV. Ways on which the charge leaves for a band weren't aimed at, and don't count. An oxide ion often moves by pushing on the next, so any O within 3 Å of it may make that move. But where the spare's own place moves no more than 1.5 Å, it's called a rearrangement, and isn't ranked among the ion's hops. A peroxide's paths were searched without spin, so a lower one on which its two holes part would be missed. A hop's barrier is r²SCAN's highest saddle over the start, with no zero-point energy or correction for images. Where it has several, those within 0.1 eV of that one were tested too, and some lower ones, as where its prefactor is large. So was every saddle at which a peroxide's bond is over 1.6 Å long, or shared with a third O, as the hybrids raise those. Its rate adds the waiting time over any of them that lengthens the wait by a quarter or more in some method. An untested one may still be the slowest. A rate is along that one way, and counts no time in any minimum but the start. A hop's end may fall further. A single hop may be undone, so these aren't the activation energies of diffusion. Climbing-image nudged elastic bands (NEBs) ran towards the likeliest neighbouring minima. A saddle was sought at each hump, and any that converged was relaxed down both sides, until saddles, or NEBs with no hump, joined the two ends, or a few rounds had run. The lowest hops found are given, with each sort of end in turn. Rates are from harmonic transition-state theory with quantum modes and no thermal expansion, times Skodje and Truhlar's tunnelling factor for a parabolic barrier. A prefactor is one saddle's rate divided by exp(−barrier/kT), so it includes the zero-point energy, which the barrier leaves out. Every method's rate has r²SCAN's prefactor, in which any other mode within 15 cm⁻¹ of zero counts as 15. The modes are the whole cell's, at the lower cutoff. Structures and charges are r²SCAN's. A way that was still unjoined after a few rounds of NEBs was dropped, unless those put it under every joined hop, in which case more were run. In, Ga and Zn count as bonded to O, F or N within 2.65, 2.35 and 2.5 Å, and to Cl within 0.35 more. Two anions are bonded within 2.1 Å, or 2.3 with Cl. A metal's count of O leaves out an added O₂. Its bond to O is broken or made if it passes that length by 0.15 Å on both sides.", "film's_making": "The film is modelled by 7 cubic, periodic and stoichiometric cells of 161 atoms, with no surface and no hydrogen of their own. A learned potential cooled each from a melt, at 10 K/ps from 1,900 to 700 K, at no pressure. 1 more of this film's cells was dropped for beginning to crystallise. r²SCAN relaxed the cells to zero pressure, though a cube keeps a shear stress of about 1 GPa, and aged them: it put a vacancy (neutral, and +2) or a proton at each O, or a hydride beside each metal atom, relaxed, undid that and relaxed again, and kept any form that was over 0.04 eV lower with no O–O or metal–metal bond. A wider search can still find lower ones. A sputtered or ALD film isn't made so, and its structure may differ.", "known_errors": "At 14 sites of seven such defects in two compositions, r²SCAN's search was repeated with about twice the starts and paths. Two, of F and Cl in an O's place, found lower starts and hadn't ended. Of the others' 14 lowest barriers, eight stayed within 0.05 eV, and six fell, by 3 to 23%, so a lower hop is often missed. Converged again in cells four times as large, in r²SCAN at the lower cutoff, 13 barriers moved by 0.06 eV (root mean square; 4% of their mean), and one of them by about 20%. Another, which moves 26 atoms, didn't converge there. At the same structures, 94 r²SCAN barriers, none of them O₂'s, differed in VASP by 0.05 eV (root mean square; 4% of their mean), and the oxide ion's by 9%. Against the RPA at the same structures, 131 barriers of F, Cl, N₂ and the oxide ion differed by 8% in r²SCAN, 4% in HSE06, 5% in DD-PBE0 and 14% in HISS (root mean squares, over their mean of 1.3 eV). But 31 of a peroxide were on average 5% under the RPA's in r²SCAN, and 28% over it in HSE06, 33% in DD-PBE0 and 55% in HISS. These defects' prefactors weren't tested, and nor was the harmonic approximation.", "lab_check": "We know of no measured barrier or rate that is surely this defect's, so these values are unchecked.", "cell": {"atoms": "In28 Ga14 Zn28 O91", "side_Å": 12.82, "film's_density_g/cm³": 6.03}, "site": "cell 6, site 117, an O that was chosen at random, apart from its cell's others", "charges": [{"charge": "−2", "start": {"it_is": "an oxide ion", "its_anions": [{"atom": "O", "its_metals_(and_how_many_O_each_has)": "Ga at 1.90 Å (5 O), In at 2.13 Å (5 O), In at 2.17 Å (6 O)", "Bader_charge_e": -1.32}]}, "other_charges'_lowest_forms,_with_electrons_at_the_conduction_edge": {"0": {"away_Å": 1.0, "over_this_start,_with_that_move_but_no_barrier_eV": {"r²SCAN": 1.04, "HSE06": 1.4, "DD-PBE0": 2.14, "HISS": 2.36, "HSE06, relaxed": 1.47}}, "−1": {"away_Å": 0.1, "over_this_start,_with_that_move_but_no_barrier_eV": {"r²SCAN": 0.53, "HSE06": 0.93, "DD-PBE0": 1.31, "HISS": 1.49, "HSE06, relaxed": 0.96}}}, "search": "22 relaxations at neighbouring places, 21 NEBs and 22 saddles, some of which may be the same", "hops": [{"hop": "the spare oxide ion moves on", "the_spare's_place_moves,_whichever_O_takes_it,_by_Å": 4.72, "saddles_on_the_way": 2, "film's_change": {"furthest_move": "O by 2.69 Å", "move_over_0.5_Å": "7 O and 2 Ga", "bonds_broken": "3 In–O, 2 Ga–O and 1 Zn–O", "bonds_made": "4 In–O, 1 Ga–O and 3 Zn–O"}, "saddle": {"its_unstable_mode_moves_most": "O", "moving_O's_metals": "Ga at 1.86 Å (5 O), In at 2.14 Å (5 O), Ga at 2.30 Å (5 O)", "atoms_within_3.5_Å_of_the_moving_O_xyz": "O 0.00 0.00 0.00; Ga -0.86 0.92 -1.38; In 1.49 0.04 1.53; Ga 0.77 -1.93 -0.99; O 1.19 -1.99 0.84; O 0.04 -0.87 -2.39; Zn -2.37 0.33 1.09; O -1.90 1.90 -0.16; Zn -0.74 2.35 1.39; O 0.41 1.43 2.59; Ga -0.82 -2.63 1.18; O 0.36 1.88 -2.34; O -0.77 -2.91 -0.64; O -2.08 -1.45 1.87", "imaginary_wavenumber_cm⁻¹": 120}, "end": {"it_is": "an oxide ion", "its_anions": [{"atom": "O", "its_metals_(and_how_many_O_each_has)": "Ga at 1.86 Å (4 O), Zn at 2.10 Å (5 O), In at 2.12 Å (5 O), Zn at 2.14 Å (5 O)", "Bader_charge_e": -1.32}]}, "end_over_the_start_eV": {"r²SCAN": -0.25, "HSE06": -0.1, "DD-PBE0": -0.09, "HISS": 0.1, "HSE06, relaxed": -0.11}, "barrier_eV": {"r²SCAN": 0.65, "HSE06": 0.81, "DD-PBE0": 0.84, "HISS": 1.12, "HSE06, relaxed": 0.8}, "barrier's_range_across_methods": {"eV": 0.47, "percent_of_their_mean": 55}, "repeats": [{"method": "r²SCAN in VASP 6.6.1, with its usual PAW potentials (In_d, Ga_d, Zn and O), at 600 eV and at the same k-point and structures. Where a filled level lies within 0.5 eV of the conduction edge, the lower of a singlet and a triplet is taken. A charged cell's PBEsol start warns of BRMIX, as it begins from neutral atoms.", "barrier_eV": 0.57}], "zero-point_change_eV": -0.08, "other_saddles_that_slow_it": [{"over_r²SCAN's_highest_eV": {"r²SCAN": -0.17, "HSE06": -0.17, "DD-PBE0": -0.17, "HISS": -0.16}, "imaginary_wavenumber_cm⁻¹": 57, "zero-point_change_eV": -0.07, "prefactor_THz": {"100 °C": 31.0, "250 °C": 23.0, "400 °C": 20.0}}], "rates": {"100 °C": {"prefactor_THz": 130.0, "log10_of_the_rate_per_second": {"r²SCAN": 5.3, "HSE06": 3.1, "DD-PBE0": 2.7, "HISS": -1.1, "HSE06, relaxed": 3.3}, "range_in_decades": 6.3}, "250 °C": {"prefactor_THz": 95.0, "log10_of_the_rate_per_second": {"r²SCAN": 7.6, "HSE06": 6.1, "DD-PBE0": 5.8, "HISS": 3.1, "HSE06, relaxed": 6.2}, "range_in_decades": 4.5}, "400 °C": {"prefactor_THz": 82.0, "log10_of_the_rate_per_second": {"r²SCAN": 8.9, "HSE06": 7.7, "DD-PBE0": 7.5, "HISS": 5.4, "HSE06, relaxed": 7.8}, "range_in_decades": 3.5}}, "notes": ["Its rates count the other saddle given too, while the barrier and the prefactor beside them are those of r²SCAN's highest alone. A height over it is from single points at both saddles, as the search left them, with spin tested only at a narrow gap. Relaxed HSE06 takes HSE06's."]}, {"hop": "the spare oxide ion moves on", "the_spare's_place_moves,_whichever_O_takes_it,_by_Å": 6.71, "saddles_on_the_way": 3, "film's_change": {"furthest_move": "O by 2.83 Å", "move_over_0.5_Å": "4 O, 1 Ga, 1 Zn and 1 In", "bonds_broken": "2 In–O, 4 Ga–O and 1 Zn–O", "bonds_made": "3 In–O, 3 Ga–O and 3 Zn–O"}, "saddle": {"its_unstable_mode_moves_most": "O", "moving_O's_metals": "Ga at 1.92 Å (5 O), Zn at 1.94 Å (4 O), Ga at 2.18 Å (5 O)", "atoms_within_3.5_Å_of_the_moving_O_xyz": "O 0.00 0.00 0.00; Ga 1.80 0.23 -0.63; Zn -0.81 -1.75 -0.08; Ga -1.00 0.55 1.86; O -2.13 -0.91 1.30; O 2.43 -0.89 0.76; O 1.11 1.21 -2.16; O 0.61 1.46 2.33; In -0.95 1.00 -2.66; O -2.68 1.06 -1.65; In -3.27 -0.46 -0.43; Zn 1.58 -2.65 1.37; O 0.29 -3.37 0.09; O -2.32 -2.12 -1.32; In 2.08 -0.01 2.77", "imaginary_wavenumber_cm⁻¹": 66}, "end": {"it_is": "an oxide ion", "its_anions": [{"atom": "O", "its_metals_(and_how_many_O_each_has)": "Zn at 1.98 Å (4 O), In at 2.19 Å (5 O), In at 2.26 Å (5 O), Zn at 2.29 Å (5 O)", "Bader_charge_e": -1.29}]}, "end_over_the_start_eV": {"r²SCAN": 0.14, "HSE06": 0.33, "DD-PBE0": 0.36, "HISS": 0.63, "HSE06, relaxed": 0.31}, "barrier_eV": {"r²SCAN": 1.22, "HSE06": 1.54, "DD-PBE0": 1.62, "HISS": 2.23, "HSE06, relaxed": 1.54}, "barrier's_range_across_methods": {"eV": 1.0, "percent_of_their_mean": 61}, "zero-point_change_eV": -0.19, "other_saddles_that_slow_it": [{"over_r²SCAN's_highest_eV": {"r²SCAN": -0.1, "HSE06": -0.28, "DD-PBE0": -0.32, "HISS": -0.64}, "imaginary_wavenumber_cm⁻¹": 105, "zero-point_change_eV": -0.08, "prefactor_THz": {"100 °C": 220.0, "250 °C": 160.0, "400 °C": 140.0}}], "rates": {"100 °C": {"prefactor_THz": 35000.0, "log10_of_the_rate_per_second": {"r²SCAN": -0.9, "HSE06": -4.3, "DD-PBE0": -5.4, "HISS": -13.5, "HSE06, relaxed": -4.3}, "range_in_decades": 12.7}, "250 °C": {"prefactor_THz": 16000.0, "log10_of_the_rate_per_second": {"r²SCAN": 3.4, "HSE06": 1.2, "DD-PBE0": 0.5, "HISS": -5.2, "HSE06, relaxed": 1.3}, "range_in_decades": 8.6}, "400 °C": {"prefactor_THz": 11000.0, "log10_of_the_rate_per_second": {"r²SCAN": 5.7, "HSE06": 4.3, "DD-PBE0": 3.8, "HISS": -0.6, "HSE06, relaxed": 4.3}, "range_in_decades": 6.4}}, "notes": ["Its prefactor is unusually large, as the modes are much softer at the saddle. The harmonic rate may be too high.", "Its rates count the other saddle given too, while the barrier and the prefactor beside them are those of r²SCAN's highest alone. A height over it is from single points at both saddles, as the search left them, with spin tested only at a narrow gap. Relaxed HSE06 takes HSE06's."]}], "barriers_of_the_other_hops_that_were_found,_in_r²SCAN_at_the_lower_cutoff_eV": [1.23, 1.24, 1.34, 1.87, 1.87], "notes": ["r²SCAN's search also met a minimum 0.45 eV under the start, with the defect 3.8 Å away and 8 of the atoms moved by over 0.5 Å.", "In r²SCAN, another charge's lowest form lies under the top of every hop that was found, so it may sooner change its charge. Doing so in place may take more."]}, {"charge": "0", "start": {"it_is": "a peroxide ion", "bonds": ["O–O at 1.490 Å"], "its_anions": [{"atom": "O", "its_metals_(and_how_many_O_each_has)": "Ga at 2.05 Å (5 O), In at 2.24 Å (6 O)", "Bader_charge_e": -0.7}, {"atom": "O", "its_metals_(and_how_many_O_each_has)": "Ga at 1.91 Å (4 O), In at 2.21 Å (5 O)", "Bader_charge_e": -0.73}]}, "other_charges'_lowest_forms,_with_electrons_at_the_conduction_edge": {"−1": {"away_Å": 0.9, "over_this_start,_with_that_move_but_no_barrier_eV": {"r²SCAN": -0.5, "HSE06": -0.48, "DD-PBE0": -0.84, "HISS": -0.87, "HSE06, relaxed": -0.5}}, "−2": {"away_Å": 1.0, "over_this_start,_with_that_move_but_no_barrier_eV": {"r²SCAN": -1.04, "HSE06": -1.4, "DD-PBE0": -2.14, "HISS": -2.36, "HSE06, relaxed": -1.47}}}, "search": "36 relaxations at neighbouring places, 17 NEBs and 19 saddles, some of which may be the same", "hops": [{"hop": "the O–O bond passes to another pair of O", "saddles_on_the_way": 1, "film's_change": {"furthest_move": "O by 1.27 Å", "move_over_0.5_Å": "1 O and 1 Zn", "bonds_broken": "1 Ga–O and 1 Zn–O", "bonds_made": "1 Zn–O"}, "saddle": {"its_unstable_mode_moves_most": "O", "bonds": ["O–O at 1.787 Å"], "its_anions": [{"atom": "O", "its_metals_(and_how_many_O_each_has)": "Ga at 1.97 Å (5 O), In at 2.19 Å (6 O), In at 2.23 Å (6 O), Ga at 2.29 Å (5 O)", "Bader_charge_e": -0.96}, {"atom": "O", "its_metals_(and_how_many_O_each_has)": "Ga at 1.94 Å (5 O), In at 2.22 Å (6 O)", "Bader_charge_e": -0.66}], "moving_O's_metals": "Ga at 1.94 Å (5 O), In at 2.22 Å (6 O)", "atoms_within_3.5_Å_of_the_moving_O_xyz": "O 0.00 0.00 0.00; O -1.07 -0.91 1.10; Ga -1.18 -1.30 -0.83; In -0.63 1.15 1.79; O 1.17 1.19 -1.48; O 1.35 1.80 1.58; O -2.01 -0.06 -1.94; Ga 1.53 2.42 -0.16; O 0.00 -2.37 -1.71; In -0.53 1.20 -2.79; O -2.77 1.45 0.68; In -0.20 -2.33 2.52; O -0.21 -0.26 3.43", "imaginary_wavenumber_cm⁻¹": 252}, "end": {"it_is": "a peroxide ion", "bonds": ["O–O at 1.512 Å"], "its_anions": [{"atom": "O", "its_metals_(and_how_many_O_each_has)": "Ga at 1.86 Å (4 O), In at 2.24 Å (6 O)", "Bader_charge_e": -0.7}, {"atom": "O", "its_metals_(and_how_many_O_each_has)": "Ga at 2.00 Å (5 O), In at 2.20 Å (6 O), In at 2.22 Å (6 O)", "Bader_charge_e": -0.75}]}, "end_over_the_start_eV": {"r²SCAN": 0.79, "HSE06": 0.74, "DD-PBE0": 0.73, "HISS": 0.65, "HSE06, relaxed": 0.71}, "barrier_eV": {"r²SCAN": 1.12, "HSE06": 1.43, "DD-PBE0": 1.46, "HISS": 1.66, "HSE06, relaxed": 1.45}, "barrier's_range_across_methods": {"eV": 0.54, "percent_of_their_mean": 38}, "repeats": [{"method": "r²SCAN in VASP 6.6.1, with its usual PAW potentials (In_d, Ga_d, Zn and O), at 600 eV and at the same k-point and structures. Where a filled level lies within 0.5 eV of the conduction edge, the lower of a singlet and a triplet is taken. A charged cell's PBEsol start warns of BRMIX, as it begins from neutral atoms.", "barrier_eV": 1.12}], "zero-point_change_eV": -0.05, "rates": {"100 °C": {"prefactor_THz": 54.0, "log10_of_the_rate_per_second": {"r²SCAN": -1.4, "HSE06": -5.6, "DD-PBE0": -6.1, "HISS": -8.7, "HSE06, relaxed": -5.9}, "range_in_decades": 7.3}, "250 °C": {"prefactor_THz": 44.0, "log10_of_the_rate_per_second": {"r²SCAN": 2.9, "HSE06": -0.1, "DD-PBE0": -0.5, "HISS": -2.4, "HSE06, relaxed": -0.3}, "range_in_decades": 5.2}, "400 °C": {"prefactor_THz": 41.0, "log10_of_the_rate_per_second": {"r²SCAN": 5.2, "HSE06": 2.9, "DD-PBE0": 2.6, "HISS": 1.2, "HSE06, relaxed": 2.7}, "range_in_decades": 4.1}}}], "barriers_of_the_other_hops_that_were_found,_in_r²SCAN_at_the_lower_cutoff_eV": [1.25, 1.33, 1.46, 1.81, 1.91, 2.26], "notes": ["r²SCAN's search also met a minimum 0.15 eV under the start, with the defect 3.7 Å away and 5 of the atoms moved by over 0.5 Å.", "In r²SCAN, HSE06, DD-PBE0, HISS and relaxed HSE06, another charge's lowest form lies under the top of every hop that was found, so it may sooner change its charge in a film that has free electrons. Doing so in place may take more."]}], "note_on_the_runs": "A run of rough relaxations has up to four, with the time of all and the steps of the longest.", "run_times": ["rough r²SCAN relaxations of a search, in our DFT code, 15 runs (162 atoms): 305 to 2,299 s each on 4 vCPUs (AMD EPYC, Intel Xeon).", "rough r²SCAN bands, with their saddles and descents, in our DFT code, 38 runs (162 atoms): 219 to 6,164 s each on 4 vCPUs (AMD EPYC, Intel Xeon).", "r²SCAN saddle search and single point, in our DFT code, 3 runs (162 atoms): 258 to 564 s each on 8 vCPUs (AMD EPYC, Intel Xeon).", "single points in HSE06, DD-PBE0, HISS, with the search for lower states, in our DFT code, 5 runs (162 atoms): 43 to 51 s each on one H100.", "HSE06 saddle search and single point, in our DFT code, 2 runs (162 atoms): 32 to 44 s each on one H100.", "r²SCAN relaxation and single point, in our DFT code, 3 runs (162 atoms): 224 to 372 s each on 8 vCPUs (Intel Xeon).", "HSE06 relaxation and single point, in our DFT code, 2 runs (162 atoms): 25 to 31 s each on one H100.", "the whole cell's rough r²SCAN force constants, by finite differences, in our DFT code, 8 runs (162 atoms): 159 to 209 s each on one H100.", "HSE06 saddle search and single point, in our DFT code (162 atoms): 733 s on 16 vCPUs (AMD EPYC).", "HSE06 relaxation and single point, in our DFT code (162 atoms): 604 s on 16 vCPUs (AMD EPYC).", "single points in HSE06, DD-PBE0, HISS, with the search for lower states, in our DFT code (162 atoms): 1,767 s on 16 vCPUs (Intel Xeon).", "single points in r²SCAN, HSE06, DD-PBE0, HISS, with the search for lower states, in our DFT code, 5 runs (162 atoms): 42 to 62 s each on one H100."]}